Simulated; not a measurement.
{"formula": "CsPHS3", "space_group": "Cm", "property": "band gap", "method": {"name": "HSE06, without phonons or spin–orbit coupling, but for the values that name the coupling", "program": "dft", "known_error": "In our tests on 150 semiconductors to which it gave 1 to 4 eV, HSE06 missed the measured gap by 0.3 eV on average, and was up to about 1 eV too narrow in ionic ones."}, "values": {"band_gap_eV": 2.94, "gap_type": "direct", "valence_top_at": "Γ", "conduction_bottom_at": "Γ", "least_direct_gap_eV": 2.94, "band_gap_with_spin_orbit_eV": 2.94}, "structure": {"cell": {"a": 12.598, "b": 7.231, "c": 6.646, "beta": 99.43}, "sites": [["Cs", "2a", 0, 0, 0], ["Cs", "2a", 0.3778, 0, 0.4172], ["P", "2a", 0.6624, 0, 0.0434], ["P", "2a", 0.7043, 0, 0.3866], ["H", "4b", 0.1973, 0.2726, 0.7529], ["S", "2a", 0.5068, 0, 0.9403], ["S", "2a", 0.8647, 0, 0.4527], ["S", "4b", 0.1317, 0.2641, 0.4533], ["S", "4b", 0.2433, 0.2645, 0.9633]], "relaxed_in": "r²SCAN+rVV10", "starting_structure": "a guess, made by putting other elements into another crystal's structure, and relaxing or resizing it with learned potentials"}, "ground_state": {"method": "r²SCAN+rVV10", "program": "dft", "energy_above_hull_meV_per_atom": 0, "band_gap_eV": 2.19, "magnetic_order": "none"}, "notes_on_the_results": {"notes": ["Spin–orbit coupling doesn't change the gap in r²SCAN on this structure, and so is taken not to change HSE06's."]}, "run_times": {"this_property": ["HSE06 single point with band energies (12 atoms, 32 k-points, bands at 2 k-points): 27 s on 16 vCPUs (Intel Xeon).", "r²SCAN single point, 2 runs (12 atoms): 9 s (32 k-points) and 24 s (135 k-points) on 4 vCPUs (Intel Xeon).", "r²SCAN single point with band energies (12 atoms, 32 k-points, bands at 83 k-points): 8 s on 16 vCPUs (Intel Xeon).", "r²SCAN single point with band energies (12 atoms, 32 k-points, bands at 5 k-points): 18 s on 4 vCPUs (Intel Xeon).", "r²SCAN+SOC single point with band energies (12 atoms, 32 k-points, with a search for the band edges over many further k-points): 26 s on 16 vCPUs (AMD EPYC).", "Together these used 20 vCPU-minutes.", "Of these, the runs added for a study of the band edges with spin–orbit coupling (methods run: r²SCAN, r²SCAN+SOC) used 12 vCPU-minutes.", "A calculation may also rest on runs that weren't added for it."]}}